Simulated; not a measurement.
{"formula": "TlBa7(BO3)6", "space_group": "R-3", "property": "orbital make-up of the electronic states", "method": {"name": "r²SCAN, with Löwdin's projections of the states", "program": "our DFT code", "known_error": "In our tests on 61 crystals, our DFT code and VASP agreed within 0.05 eV on a centre and 1 point on a share nine times in ten, but another choice of orbitals often changes a share by 10 to 60% of itself, and typically moves a centre by 0.1 eV, or by 0.3 for an early metal's d and 0.7 for a metal's p."}, "notes": ["Our DFT code projects the states on free atoms' orbitals, made orthogonal by Löwdin's method, and our own script averages over energy, so counts and shares are approximate.", "A shell's centre is the mean energy of the middle 80% of its filled states, over all its element's atoms, and its marks are the means around their 10% and 90% points. Its count includes its share of the bonds, so a formally empty shell has one too.", "What a shell has below the lowest energy that is counted, as in the 2s bands of N, O and F, is left out, so its count can be short.", "Energies are from the Fermi level, and states are counted down to −12 eV, or −17 for Tl 6s and Ba 5p. A shell may have gaps between its marks, so its centre is a mean and needn't be a level. Weight in a distant band can pull a mark far out, and the centre too.", "Densities of states are of both spins, and are converged to about 5%, except beside narrow peaks and in dips. Those at the Fermi level are averaged over about 0.1 eV, so beside a steep edge they take in its tail.", "The rest of the states lies in shells that aren't named, such as most elements' outer s, or in no orbital, as between the atoms. Most metals' empty p shells aren't projected on, so their neighbours' counts and shares take in part of that weight.", "The empty d shell of Ba is projected on for the shares, and not for the counts.", "The d shell of Ba is wide enough to take in part of the neighbours' states, so its weight at the Fermi level can be too high.", "These states are calculated without spin–orbit coupling, which would split Ba 5p and Tl 6p.", "The remaining notes are on the crystal's structure and ground state.", "Without a U, r²SCAN can turn an insulating oxide or halide with moments into a metal.", "r²SCAN can give a metal moments that are too large, or that the real one lacks, and can choose the wrong order."], "caution": "The crystal's structure or ground state is in some doubt; see the notes after the results.", "structure": {"cell": {"a": 13.148, "c": 9.734}, "sites": [["Tl", "3a", 0, 0, 0], ["Ba", "3b", 0, 0, 0.5], ["Ba", "18f", 0.0405, 0.4664, 0.8038], ["B", "18f", 0.0576, 0.1976, 0.7487], ["O", "18f", 0.0033, 0.2535, 0.6924], ["O", "18f", 0.0393, 0.1682, 0.8882], ["O", "18f", 0.0429, 0.8682, 0.6732]], "relaxed_in": "r²SCAN", "starting_structure": "a guess, made by putting other elements into another crystal's structure, and relaxing or resizing it with learned potentials"}, "values": {"filled_shells": {"Tl 6s": {"electrons_per_atom": 0.8, "centre_eV": -6.04, "lower_mark_eV": -7.1, "upper_mark_eV": -2.3}, "Tl 6p": {"electrons_per_atom": 0.8, "centre_eV": -4.12, "lower_mark_eV": -7.7, "upper_mark_eV": -1.6}, "Ba 5p": {"electrons_per_atom": 5.9, "centre_eV": -10.53, "lower_mark_eV": -10.8, "upper_mark_eV": -9.2}, "B 2p": {"electrons_per_atom": 1.1, "centre_eV": -3.87, "lower_mark_eV": -6.0, "upper_mark_eV": -3.1}, "O 2p": {"electrons_per_atom": 5.1, "centre_eV": -2.36, "lower_mark_eV": -5.2, "upper_mark_eV": -0.6}}, "states_at_the_fermi_level_per_eV_per_atom": 0.37, "mean_states_per_eV_per_atom_in_ranges_from_the_fermi_level": {"−1.5 to 0 eV": 0.88, "−0.3 to 0 eV": 0.65, "0 to 0.3 eV": 0.096, "0 to 1.5 eV": 0.019}, "shares_at_the_fermi_level_percent": {"O 2p": 94, "Ba 5d": 3, "the rest": 3}, "states_at_the_fermi_level_per_eV_per_atom_of_its_element": {"Tl 6s": 0.003, "Tl 6p": 0.012, "Ba 5d": 0.042, "B 2p": 0.003, "O 2p": 0.61}}, "ground_state": {"method": "r²SCAN", "program": "our DFT code", "energy_above_hull_meV_per_atom": 7, "magnetic_order": "ferromagnetic", "kind_of_order_is_decided_in_this_method": false}, "notes_on_the_results": {"notes": ["Within 1.5 eV of the Fermi level the density of states, per eV and atom and averaged over about 0.1 eV, is highest (1.66) at −1.15 eV. It stays above half of that from −1.88 to −0.88 eV, which reaches beyond those 1.5 eV. Within 1.5 eV of the Fermi level it is lowest (0.000) at +1.45 eV.", "The remaining notes are on the crystal's structure and ground state.", "The magnetic order is undecided, since the lowest states are too close to rank with confidence.", "The ground state's Fermi level lies less than 0.1 eV below a gap of about 2.8 eV, with 1 hole between them for every 32 atoms. A functional without exact exchange, or a high symmetry, can spread out a carrier that the real crystal traps."]}, "run_times": {"this_property": ["Our DFT code, r²SCAN single point with density of states, 2 runs (32 atoms, 5×5×5 k-mesh, 9×9×9 k-mesh for the density of states, spin-polarised): 4.4 to 4.9 min each on 16 vCPUs (Intel Xeon).", "Of these, the runs added for the analysis of the shells (methods run: r²SCAN) used 78 vCPU-minutes.", "Of these, the runs added for the analysis of the Fermi level (methods run: r²SCAN) used 71 vCPU-minutes.", "A calculation may also rest on runs that weren't added for it."]}}